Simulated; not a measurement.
{"series": "Adsorption of the radicals CH3, NH2, OH and F on hydroxylated wurtzite ZnO(0001), with 5.6 bridging OH per nm²", "what_changes": "the element", "about": "These values are gathered from the members' own records, and the series may have further members that aren't given here. A pair of members is compared in the methods that have both. The methods disagree on it if two put it in opposite orders, each by more than any stated margin, and it's otherwise too close to tell if one is within that margin. Signs are counted likewise. A percentage is null where the mean size is within the margin. Agreement between methods doesn't show that they're right.", "quantities": [{"quantity": "adsorption energy, in eV", "methods_and_checks": ["Plane-wave PAW DFT, with one adsorbate in a periodic slab's cell. A learned potential proposed the poses, r²SCAN+rVV10 relaxed the best, and the other functionals took its lowest structure, which they relaxed again on metals and left as it was elsewhere, so another form may be lower in them. Each value is for the lowest structure found in which the adsorbate stays whole, counted from the clean slab and the free adsorbate, and is negative for binding. A member that reacted in every start, or in effect in its lowest structure, is missing. Reactions weren't searched for and no barrier was calculated, so a member with no remark on a lower product may be only metastable too. Members can also differ in their cell, as each one's coverage shows, and unlike surfaces in their slab's thickness and in how fully they're ended."], "members": [{"member": "NH2", "note": "0.9 per nm²; N bonded to the surface's Zn at 2.06 Å; its class is unchecked against measurements; its own record has a doubt", "r²SCAN+rVV10": -0.93, "rev-vdW-DF2": -1.1, "RPBE-D3": -1.1, "HSE06-D3": -0.24}, {"member": "OH", "note": "0.9 per nm²; O bonded to the surface's Zn at 2.07 Å, with 2 Zn–O bonds of the slab opened; on a denser k-mesh than usual; this state may have a partly filled band, so its energy may depend more than usual on the coverage; its class is unchecked against measurements; its own record has a doubt", "r²SCAN+rVV10": -1.76, "rev-vdW-DF2": -1.94, "RPBE-D3": -1.77}, {"member": "F", "note": "0.9 per nm²; F bonded to the surface's Zn at 2.14 Å; on a denser k-mesh than usual; this state may have a partly filled band, so its energy may depend more than usual on the coverage; its class is unchecked against measurements; its own record has a doubt", "r²SCAN+rVV10": -3.02, "rev-vdW-DF2": -3.23, "RPBE-D3": -2.95}], "agreement": {"margin": 0.05, "all methods": {"on_each_member's_sign": {"agree": 3, "disagree": 0}, "on_each_pair's_order": {"agree": 3, "disagree": 0}}, "rev-vdW-DF2 against r²SCAN+rVV10": {"on_each_member's_sign": {"agree": 3, "disagree": 0}, "on_each_pair's_order": {"agree": 3, "disagree": 0}, "mean_difference": -0.187, "mean_absolute_difference_as_percent_of_the_mean_size": 9.8, "mean_absolute_difference_in_changes_between_members_as_percent_of_their_mean_size": 1.9}, "RPBE-D3 against r²SCAN+rVV10": {"on_each_member's_sign": {"agree": 3, "disagree": 0}, "on_each_pair's_order": {"agree": 3, "disagree": 0}, "mean_difference": -0.0367, "mean_absolute_difference_as_percent_of_the_mean_size": 4.4, "mean_absolute_difference_in_changes_between_members_as_percent_of_their_mean_size": 11.5}}}]}